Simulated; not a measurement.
{"formula": "Ba2ZnF6", "space_group": "Cmce", "property": "infrared spectrum", "method": {"name": "r²SCAN, from the harmonic vibrations at Γ and the Born charges", "program": "dft", "known_error": "In our tests of r²SCAN on 200 measured infrared and Raman lines of 41 crystals, half of the frequencies were within 1.6% and nine in ten within 7%, soft ones worst, but no intensity was compared with a measurement."}, "notes": ["By symmetry, the optical modes are 5Ag + 7B1g + 6B2g + 6B3g, seen in Raman spectra alone; 9B1u + 8B2u + 5B3u, seen in infrared spectra alone; and 5Au, seen in neither.", "Only a few kinds of bond are examined in naming a mode's motion, so it may also stretch others.", "The lines are at their harmonic, transverse frequencies. Stability away from Γ wasn't calculated. Intensities are areas, averaged over directions and for a mole of the formula as it's written. A relative one has the largest as 100, and is null where symmetry forbids the line. Brackets give the direction of the field that is absorbed. Only the main shares of the kinetic energy are given.", "The remaining notes are on the crystal's structure and ground state.", "The gap of a halide in r²SCAN is typically 25 to 35% too narrow, by our tests."], "caution": "Some of these results are doubtful; see the notes after them.", "structure": {"cell": {"a": 16.207, "b": 5.787, "c": 5.787}, "sites": [["Ba", "8d", 0.3491, 0, 0], ["Zn", "4a", 0, 0, 0], ["F", "8d", 0.1192, 0, 0], ["F", "8e", 0.25, 0.2483, 0.25], ["F", "8f", 0, 0.1968, 0.6968]], "relaxed_in": "r²SCAN", "starting_structure": "a guess, made by putting other elements into another crystal's structure, and relaxing or resizing it with learned potentials"}, "values": {"infrared_active_lines": 22, "strongest_line_cm-1": 158, "its_intensity_km_per_mol": 330, "total_intensity_km_per_mol": 2040, "highest_polar_longitudinal_frequency_cm-1": 506, "lines": [{"frequency_cm-1": 54, "symmetry": "B1g", "relative_intensity": null, "raman_active": true, "kinetic_energy": "F 85%"}, {"frequency_cm-1": 71, "symmetry": "B2g", "relative_intensity": null, "raman_active": true, "kinetic_energy": "F 63%, Ba 37%"}, {"frequency_cm-1": 77, "symmetry": "B1u (∥ c)", "relative_intensity": 16, "raman_active": false, "kinetic_energy": "Ba 38%, F 34%, Zn 28%"}, {"frequency_cm-1": 79, "symmetry": "B2u (∥ b)", "relative_intensity": 19, "raman_active": false, "kinetic_energy": "F 39%, Zn 34%, Ba 28%"}, {"frequency_cm-1": 80, "symmetry": "B1g", "relative_intensity": null, "raman_active": true, "kinetic_energy": "Ba 96%"}, {"frequency_cm-1": 84, "symmetry": "Au", "relative_intensity": null, "raman_active": false, "kinetic_energy": "Ba 96%"}, {"frequency_cm-1": 86, "symmetry": "B2g", "relative_intensity": null, "raman_active": true, "kinetic_energy": "Ba 63%, F 37%"}, {"frequency_cm-1": 88, "symmetry": "B1u (∥ c)", "relative_intensity": 2, "raman_active": false, "kinetic_energy": "Ba 76%, F 16%"}, {"frequency_cm-1": 89, "symmetry": "B3g", "relative_intensity": null, "raman_active": true, "kinetic_energy": "Ba 97%"}, {"frequency_cm-1": 99, "symmetry": "B1g", "relative_intensity": null, "raman_active": true, "kinetic_energy": "Ba 81%, F 19%"}, {"frequency_cm-1": 101, "symmetry": "B3u (∥ a)", "relative_intensity": 45, "raman_active": false, "kinetic_energy": "F 40%, Ba 34%, Zn 26%"}, {"frequency_cm-1": 119, "symmetry": "Ag", "relative_intensity": null, "raman_active": true, "kinetic_energy": "F 98%"}, {"frequency_cm-1": 129, "symmetry": "B2u (∥ b)", "relative_intensity": 0, "raman_active": false, "kinetic_energy": "Ba 85%"}, {"frequency_cm-1": 130, "symmetry": "B1u (∥ c)", "relative_intensity": 2, "raman_active": false, "kinetic_energy": "F 79%, Zn 19%"}, {"frequency_cm-1": 135, "symmetry": "B2u (∥ b)", "relative_intensity": 3, "raman_active": false, "kinetic_energy": "F 81%"}, {"frequency_cm-1": 135, "symmetry": "B2g", "relative_intensity": null, "raman_active": true, "kinetic_energy": "Ba 95%"}, {"frequency_cm-1": 152, "symmetry": "Ag", "relative_intensity": null, "raman_active": true, "kinetic_energy": "Ba 97%"}, {"frequency_cm-1": 157, "symmetry": "B1u (∥ c)", "relative_intensity": 95, "raman_active": false, "kinetic_energy": "F 68%, Zn 30%"}, {"frequency_cm-1": 158, "symmetry": "Au", "relative_intensity": null, "raman_active": false, "kinetic_energy": "Zn 69%, F 30%"}, {"frequency_cm-1": 158, "symmetry": "B2u (∥ b)", "relative_intensity": 100, "raman_active": false, "kinetic_energy": "F 63%, Zn 35%"}, {"frequency_cm-1": 165, "symmetry": "B1g", "relative_intensity": null, "raman_active": true, "kinetic_energy": "F 100%"}, {"frequency_cm-1": 165, "symmetry": "B2g", "relative_intensity": null, "raman_active": true, "kinetic_energy": "F 99%"}, {"frequency_cm-1": 170, "symmetry": "Au", "relative_intensity": null, "raman_active": false, "kinetic_energy": "F 98%"}, {"frequency_cm-1": 182, "symmetry": "B1u (∥ c)", "relative_intensity": 32, "raman_active": false, "kinetic_energy": "F 73%, Zn 24%"}, {"frequency_cm-1": 187, "symmetry": "B2u (∥ b)", "relative_intensity": 28, "raman_active": false, "kinetic_energy": "F 69%, Zn 29%"}, {"frequency_cm-1": 199, "symmetry": "B3u (∥ a)", "relative_intensity": 0, "raman_active": false, "kinetic_energy": "F 100%"}, {"frequency_cm-1": 199, "symmetry": "Ag", "relative_intensity": null, "raman_active": true, "kinetic_energy": "F 100%"}, {"frequency_cm-1": 219, "symmetry": "B1u (∥ c)", "relative_intensity": 35, "raman_active": false, "kinetic_energy": "F 76%, Zn 16%"}, {"frequency_cm-1": 219, "symmetry": "B2u (∥ b)", "relative_intensity": 35, "raman_active": false, "kinetic_energy": "F 85%"}, {"frequency_cm-1": 224, "symmetry": "B1u (∥ c)", "relative_intensity": 2, "raman_active": false, "kinetic_energy": "Zn 55%, F 38%"}, {"frequency_cm-1": 227, "symmetry": "B1g", "relative_intensity": null, "raman_active": true, "kinetic_energy": "F 95%"}, {"frequency_cm-1": 228, "symmetry": "B2u (∥ b)", "relative_intensity": 0, "raman_active": false, "kinetic_energy": "Zn 57%, F 36%"}, {"frequency_cm-1": 233, "symmetry": "B3u (∥ a)", "relative_intensity": 83, "raman_active": false, "kinetic_energy": "F 69%, Zn 31%"}, {"frequency_cm-1": 233, "symmetry": "B3g", "relative_intensity": null, "raman_active": true, "kinetic_energy": "F 100%"}, {"frequency_cm-1": 235, "symmetry": "B2g", "relative_intensity": null, "raman_active": true, "kinetic_energy": "F 98%"}, {"frequency_cm-1": 239, "symmetry": "B3g", "relative_intensity": null, "raman_active": true, "kinetic_energy": "F 100%"}, {"frequency_cm-1": 248, "symmetry": "B1u (∥ c)", "relative_intensity": 0, "raman_active": false, "kinetic_energy": "F 96%"}, {"frequency_cm-1": 251, "symmetry": "B1g", "relative_intensity": null, "raman_active": true, "kinetic_energy": "F 98%"}, {"frequency_cm-1": 261, "symmetry": "Ag", "relative_intensity": null, "raman_active": true, "kinetic_energy": "F 100%", "motion": "stretches Zn–F"}, {"frequency_cm-1": 285, "symmetry": "B3g", "relative_intensity": null, "raman_active": true, "kinetic_energy": "F 98%", "motion": "stretches Zn–F"}, {"frequency_cm-1": 289, "symmetry": "B1g", "relative_intensity": null, "raman_active": true, "kinetic_energy": "F 99%"}, {"frequency_cm-1": 289, "symmetry": "B2g", "relative_intensity": null, "raman_active": true, "kinetic_energy": "F 99%"}, {"frequency_cm-1": 321, "symmetry": "Au", "relative_intensity": null, "raman_active": false, "kinetic_energy": "F 96%"}, {"frequency_cm-1": 329, "symmetry": "B3u (∥ a)", "relative_intensity": 46, "raman_active": false, "kinetic_energy": "F 95%"}, {"frequency_cm-1": 343, "symmetry": "B3g", "relative_intensity": null, "raman_active": true, "kinetic_energy": "F 99%"}, {"frequency_cm-1": 355, "symmetry": "B1u (∥ c)", "relative_intensity": 21, "raman_active": false, "kinetic_energy": "F 96%", "motion": "stretches Zn–F"}, {"frequency_cm-1": 355, "symmetry": "B2u (∥ b)", "relative_intensity": 21, "raman_active": false, "kinetic_energy": "F 96%", "motion": "stretches Zn–F"}, {"frequency_cm-1": 422, "symmetry": "Ag", "relative_intensity": null, "raman_active": true, "kinetic_energy": "F 99%", "motion": "stretches Zn–F"}, {"frequency_cm-1": 465, "symmetry": "Au", "relative_intensity": null, "raman_active": false, "kinetic_energy": "F 72%, Zn 28%", "motion": "stretches Zn–F"}, {"frequency_cm-1": 475, "symmetry": "B3g", "relative_intensity": null, "raman_active": true, "kinetic_energy": "F 100%", "motion": "stretches Zn–F"}, {"frequency_cm-1": 477, "symmetry": "B3u (∥ a)", "relative_intensity": 32, "raman_active": false, "kinetic_energy": "F 71%, Zn 29%", "motion": "stretches Zn–F"}]}, "ground_state": {"method": "r²SCAN", "program": "dft", "energy_above_hull_meV_per_atom": 0, "magnetic_order": "none"}, "notes_on_the_results": {"notes": ["The second strongest line, at 157 cm⁻¹, is 95% as strong as the strongest, so a small error could make them change places.", "The Born charges, as means over directions and each element's atoms, are 2.68 for Ba, 2.25 for Zn and −1.27 for F. A line's dipole needn't follow from the mean Born charges, since their principal values run from −1.63 to −0.98 for F."]}, "run_times": {"this_property": ["r²SCAN DFPT Γ-point phonons, permittivity and Born charges with their ground state (18 atoms, 36 k-points, further k-points of its own for the field's response): 46 s on 16 vCPUs (Intel Xeon)."]}}